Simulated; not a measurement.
{"solid": "PtF6", "about": "A crystal that was tested as a rival to conductors in their atomic layer deposition. It may be unstable, or no solid at these temperatures. It was relaxed from a database's structure, with no shaking. No other forms were searched, so this needn't be the lowest or the usual one.", "method": "Plane-wave PAW DFT, with no Hubbard U or spin–orbit coupling. rev-vdW-DF2 made the structures, and the other functionals are single points on those. Each energy had a search for lower electronic states, and is extrapolated to no smearing. optB88-vdW is close kin to rev-vdW-DF2, so their agreement shows little, and RPBE has no dispersion, which leaves layered and molecular crystals strained or unbound. Every functional's thermal terms come from rev-vdW-DF2's harmonic phonons (by phonopy), at a fixed volume, with no electronic, magnetic or configurational entropy. Melting, sublimation and other changes of phase are ignored.", "lab_check": "This sort of solid hasn't been checked against measurements here.", "formation_in_eV_an_atom": {"from": "solid Pt and F₂ as an ideal gas at 1 bar", "static_energy": {"rev-vdW-DF2": -1.171, "r²SCAN+rVV10": -1.249, "optB88-vdW": -1.226, "RPBE": -1.055}, "agreement_on_that": "The methods agree on the sign, and range over 0.19 eV an atom, or 17% of their mean.", "enthalpy_at_298_K": {"rev-vdW-DF2": -1.152, "r²SCAN+rVV10": -1.23, "optB88-vdW": -1.207, "RPBE": -1.036}, "free_energy_at_200_°C": {"rev-vdW-DF2": -0.84, "r²SCAN+rVV10": -0.918, "optB88-vdW": -0.895, "RPBE": -0.724}, "free_energy_at_300_°C": {"rev-vdW-DF2": -0.777, "r²SCAN+rVV10": -0.855, "optB88-vdW": -0.832, "RPBE": -0.661}, "free_energy_at_400_°C": {"rev-vdW-DF2": -0.714, "r²SCAN+rVV10": -0.792, "optB88-vdW": -0.769, "RPBE": -0.598}}, "in_rev-vdW-DF2": {"space_group": "Pnma (62)", "volume_in_Å³_an_atom": 14.1, "shortest_distances_in_Å": {"F–F": 2.654, "F–Pt": 1.879}, "structure": {"cell": {"a_Å": 9.295, "b_Å": 8.577, "c_Å": 4.951, "alpha": 90.0, "beta": 90.0, "gamma": 90.0}, "fractional_positions": "Pt 0.3734 0.2500 0.4115; Pt 0.1266 0.7500 0.9115; Pt 0.6266 0.7500 0.5885; Pt 0.8734 0.2500 0.0885; F 0.4903 0.2500 0.7215; F 0.0097 0.7500 0.2215; F 0.5097 0.7500 0.2785; F 0.9903 0.2500 0.7785; F 0.2568 0.2500 0.1006; F 0.2432 0.7500 0.6006; F 0.7432 0.7500 0.8994; F 0.7568 0.2500 0.3994; F 0.4902 0.4050 0.2562; F 0.0098 0.5950 0.7562; F 0.5098 0.9050 0.7438; F 0.9902 0.0950 0.2438; F 0.5098 0.5950 0.7438; F 0.9902 0.4050 0.2438; F 0.4902 0.0950 0.2562; F 0.0098 0.9050 0.7562; F 0.2561 0.4047 0.5657; F 0.2439 0.5953 0.0657; F 0.7439 0.9047 0.4343; F 0.7561 0.0953 0.9343; F 0.7439 0.5953 0.4343; F 0.7561 0.4047 0.9343; F 0.2561 0.0953 0.5657; F 0.2439 0.9047 0.0657"}, "phonons": {"atoms_in_the_supercell": 56, "highest_in_cm⁻¹_with_no_LO–TO_splitting": 666, "zero_point_energy_in_eV_an_atom": 0.055, "entropy_at_298_K_in_J/K_a_mole_of_formula_units": 201.5}}, "moments_in_μB": {"rev-vdW-DF2": {"largest_on_an_atom": 0.82, "net_a_formula_unit": 2.0}, "r²SCAN+rVV10": {"largest_on_an_atom": 0.85, "net_a_formula_unit": 2.0}, "optB88-vdW": {"largest_on_an_atom": 0.83, "net_a_formula_unit": 2.0}, "RPBE": {"largest_on_an_atom": 0.83, "net_a_formula_unit": 2.0}}, "doubts": ["Only collinear magnetic orders that fit this cell were searched. Without a U these functionals describe such a salt's open d shells poorly."], "run_times": ["rev-vdW-DF2 relaxation of a crystal, 2 runs (28 atoms): 10 to 22 s each on 16 vCPUs (AMD EPYC).", "rev-vdW-DF2 single point, with a search for lower electronic states, 2 runs (28 atoms): 40 to 49 s each on 16 vCPUs (AMD EPYC).", "r²SCAN+rVV10 single point, with a search for lower electronic states (28 atoms): 109 s on 16 vCPUs (AMD EPYC).", "optB88-vdW single point, with a search for lower electronic states (28 atoms): 40 s on 16 vCPUs (AMD EPYC).", "RPBE single point, with a search for lower electronic states (28 atoms): 31 s on 16 vCPUs (AMD EPYC).", "rev-vdW-DF2 forces for phonopy's finite displacements, in the DFT code (56 atoms): 288 s on 16 vCPUs (AMD EPYC)."]}